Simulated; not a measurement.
{"material": "Fm-3m SrS(100) on P-4m2 InGaAs₂(100) [zincblende (110)]", "family": "junctions of semiconductors and insulators", "design": {"substrate": "InGaAs2", "film": "SrS", "fit": 1}, "method": "One abrupt interface between two stoichiometric slabs in vacuum, at 0 K, with the film strained to the substrate. Indices are on the axes of each space group's standard setting. Each crystal was relaxed beforehand in r²SCAN+rVV10 in VASP. The learned potential PET-MAD ranked its faces and endings, and with D3 chose the arrangement, and but for magnetic metals and some other magnets set the film's thinning and inner displacements and each slab's far face, which DFT holds as they are. r²SCAN+rVV10 in our DFT code (PAW, 480 eV, dipole correction) relaxed up to 6 Å on each side of the interface, and the same atoms of each slab alone, for up to three pairs of endings. The values are those of the pair with the highest work of separation less the cost of its two cuts, which is the potential's less what the bare slabs gain in DFT. Band edges are those of the unstrained bulk crystals in HSE06, plus any spin–orbit shift from r²SCAN in VASP, lined up by the atoms' potentials in each slab's middle, and followed to the interface along any field there.", "check_against_measurements": {"summary": "The valence offsets were compared with published measurements on 103 pairs, whatever face was measured, and the conduction offsets on 40, many of them derived from measured gaps. They were 0.91 and 0.93 eV off (root mean square). Half of the valence offsets were within 0.38 eV, but 19 missed by over 1 eV, and the worst by 3.9 eV. Sorted afterwards, those with a face that is said to be made neutral by a partly filled plane, or with a warning of a field, did no better than predicting no change, and those with a gap of over 6 eV were about 1.2 eV off. The work and the dipole are unchecked. About a fifth of the library was added after this comparison: most of its magnets, ordered alloys and semimetals, every crystal of over 24 atoms, and those with Pr, Nd or a noble gas.", "properties": {"valence offset": {"bar": "missed, with a mean error in a change of 0.92 eV, against a bar of 0.35 and 1.76 for predicting no change", "least_change_taken_as_resolved": "0.95 eV"}, "conduction offset": {"bar": "missed, with a mean error in a change of 0.70 eV, against a bar of 0.35 and 1.42 for predicting no change", "least_change_taken_as_resolved": "0.95 eV"}}}, "known_limit": "Our DFT code often warns that a k-mesh, which is shifted off Γ, lacks the crystal's symmetry. For 107 bulk crystals with that warning, the HSE06 gaps were within 0.1 eV of VASP's. Its effect on the slabs is untested.", "warnings": ["Under this face, InGaAs₂'s ordered cell has planes with unlike shares of In and Ga, where a random alloy's are alike. So its bare levels and the values belong to this ordering and ending, and needn't be the alloy's.", "InGaAs₂ is a small ordered cell, which stands for a crystal whose mixed atoms are usually disordered. Its gap and band edges may differ from a random one's by a few tenths of an eV.", "Nothing tests how far the two crystals would react in time, or whether this interface could be grown. Other faces, endings or oxygen contents can give very different values."], "substrate": {"formula": "InGaAs2", "space_group": "P-4m2", "lattice_lengths_A": [4.129, 4.129, 5.929], "face": "(100)", "cells_in_the_ending": 1, "outer_planes_before_relaxing": "InAs, GaAs at 2.1 Å", "on_the_relaxed_bare_face": "each element's outermost atom lies at a depth of 0.0 Å for As, 0.6 Å for In and 2.2 Å for Ga", "hse06_gap_eV": 0.56, "r2scan_rvv10_gap_without_spin_orbit_coupling_eV": 0.33, "spin_orbit_coupling_included": true, "bare_ionisation_energy_eV": 4.94, "bare_electron_affinity_eV": 4.38}, "film": {"formula": "SrS", "space_group": "Fm-3m", "lattice_lengths_A": [6.025, 6.025, 6.025], "face": "(100)", "cells_in_the_ending": 1, "outer_planes_before_relaxing": "SrS, SrS at 3.0 Å", "on_the_relaxed_bare_face": "each element's outermost atom lies at a depth of 0.0 Å for S and 0.0 Å for Sr", "note": "The lattice lengths are the unstrained crystal's, and the bare levels the strained film's.", "hse06_gap_eV": 3.42, "r2scan_rvv10_gap_without_spin_orbit_coupling_eV": 2.86, "spin_orbit_coupling_included": true, "bare_ionisation_energy_eV": 5.15, "bare_electron_affinity_eV": 1.73}, "fit": "4 cells of SrS(100) on 3 of InGaAs₂(100), with [001] along [001], in 73.4 Å² and 120 atoms; the film is strained by +2.8% and −1.6% in the plane and +0.1% along its normal", "values": {"valence_offset_eV": -1.11, "conduction_offset_eV": 1.74, "work_of_separation_J_per_m2": 0.37, "shortest_distance_across_A": 2.74, "interface_dipole_eV": -0.9, "alignment": "straddling (type I), with the lower conduction edge in InGaAs₂ and the higher valence edge in InGaAs₂"}, "standard_errors": {}, "definitions": {"valence_offset_eV": "The film's valence edge less the substrate's.", "conduction_offset_eV": "The film's conduction edge less the substrate's.", "work_of_separation_J_per_m2": "The energy to part the interface into two relaxed slabs, with the film still strained.", "shortest_distance_across_A": "The shortest distance between an atom of the substrate and one of the film.", "interface_dipole_eV": "How far joining raises the film's levels against the substrate's, from where a common vacuum level puts them."}, "search": ["the learned potential PET-MAD, with D3's dispersion, relaxed 32 placings of 2 pairs of endings, and has a work of separation of 0.34 J/m² for this one", "InGaAs₂ ends, before relaxing and in one cell of its face, in InAs, GaAs at 2.1 Å", "SrS ends, before relaxing and in one cell of its face, in SrS, SrS at 3.0 Å", "InGaAs₂'s indices are on its ordered cell's axes, and its (100) is the (110) face of its parent zincblende"], "other_endings": ["in the same DFT with InGaAs₂ ending in GaAs, InAs at 2.1 Å, which ranks 0.09 J/m² behind: valence offset −0.41 eV, conduction offset +2.44 eV, dipole −0.45 eV and work of separation 0.28 J/m², with a bare ionisation energy of 5.18 eV for InGaAs₂ and Sr–As nearest across (its joined cell's furthest atom, of Ga, moved 0.68 Å)"], "bonding": "shortest distance across 2.74 Å (S–In, the film's atom first); contacts within 1.17 times their covalent radii and 0.7 Å of both atoms' shortest: S–In 1.4 per nm² at 2.74 Å, Sr–As 4.1 per nm² at 3.35–3.58 Å, Sr–In 2.7 per nm² at 3.81–3.82 Å", "structure": {"cell_A": [[0.0, 5.929, 0.0], [-12.386, 0.0, 0.0], [0.0, 0.0, 56.0]], "symbols": "Ga As In As Ga As In As Ga As In As Ga As In As Ga As In As Ga As In As Ga As In As Ga As In As Ga As In As Ga As In As Ga As In As Ga As In As Ga As In As Ga As In As Ga As In As Ga As In As Ga As In As Ga As In As Sr S Sr S Sr S Sr S Sr S Sr S Sr S Sr S Sr S Sr S Sr S Sr S Sr S Sr S Sr S Sr S Sr S Sr S Sr S Sr S Sr S Sr S Sr S Sr S", "substrate_atoms": 72, "positions_from_the_learned_potential_A": [[-6.2, 2.57, 8.2], [-8.26, 1.47, 7.43], [-8.26, 0.03, 9.66], [-6.19, 4.35, 9.86], [-6.19, 2.94, 11.9], [-8.26, 1.56, 11.83], [-8.26, 0.0, 13.94], [-6.19, 4.33, 13.94], [-6.19, 2.96, 16.0], [-8.26, 1.6, 16.0], [-8.26, 0.0, 18.06], [-6.19, 4.33, 18.06], [-6.19, 2.96, 20.13], [-8.26, 1.6, 20.13], [-8.26, 0.0, 22.19], [-6.19, 4.33, 22.19], [-6.19, 2.96, 24.26], [-8.26, 1.6, 24.26], [-8.26, 0.07, 26.39], [-6.22, 4.33, 26.32], [-6.24, 3.04, 28.43], [-8.26, 1.62, 28.56], [-8.26, 5.74, 30.51], [-6.2, 4.17, 30.61], [-2.07, 2.57, 8.2], [-4.13, 1.47, 7.43], [-4.13, 0.03, 9.66], [-2.07, 4.35, 9.86], [-2.06, 2.94, 11.9], [-4.13, 1.56, 11.83], [-4.13, 0.0, 13.94], [-2.06, 4.33, 13.94], [-2.06, 2.96, 16.0], [-4.13, 1.6, 16.0], [-4.13, 0.0, 18.06], [-2.06, 4.33, 18.06], [-2.06, 2.96, 20.13], [-4.13, 1.6, 20.13], [-4.13, 0.0, 22.19], [-2.06, 4.33, 22.19], [-2.06, 2.96, 24.26], [-4.13, 1.6, 24.26], [-4.15, 5.91, 26.28], [-2.06, 4.33, 26.3], [-2.07, 2.94, 28.34], [-4.16, 1.63, 28.35], [-4.13, 5.53, 29.91], [-2.07, 4.11, 30.49], [-10.33, 2.57, 8.2], [-0.0, 1.47, 7.43], [-12.39, 0.03, 9.66], [-10.32, 4.35, 9.86], [-10.32, 2.94, 11.9], [-12.38, 1.56, 11.83], [0.0, 0.0, 13.94], [-10.32, 4.33, 13.94], [-10.32, 2.96, 16.0], [0.0, 1.6, 16.0], [0.0, 0.0, 18.06], [-10.32, 4.33, 18.06], [-10.32, 2.96, 20.13], [0.0, 1.6, 20.13], [0.0, 0.0, 22.19], [-10.32, 4.33, 22.19], [-10.32, 2.96, 24.26], [0.0, 1.6, 24.26], [-12.36, 5.91, 26.28], [-10.29, 4.33, 26.32], [-10.27, 3.04, 28.43], [-12.36, 1.63, 28.35], [-0.01, 5.53, 29.9], [-10.33, 4.17, 30.61], [-2.08, 5.75, 48.52], [-11.37, 5.75, 48.57], [-2.08, 2.79, 45.59], [-2.08, 5.76, 45.57], [-2.09, 5.75, 42.57], [-2.09, 2.79, 42.57], [-2.09, 2.79, 39.56], [-2.09, 5.75, 39.56], [-2.08, 5.76, 36.55], [-2.08, 2.8, 36.59], [-2.08, 2.8, 33.56], [-2.08, 5.78, 33.63], [-8.28, 5.75, 48.52], [-5.18, 5.75, 48.57], [-8.27, 2.79, 45.59], [-8.28, 5.76, 45.57], [-8.28, 5.75, 42.57], [-8.28, 2.79, 42.57], [-8.28, 2.79, 39.56], [-8.28, 5.75, 39.56], [-8.28, 5.78, 36.5], [-8.28, 2.82, 36.48], [-8.28, 2.88, 33.41], [-8.27, 5.89, 33.28], [-5.18, 2.79, 48.52], [-2.08, 2.79, 48.57], [-5.17, 5.75, 45.59], [-5.18, 2.79, 45.57], [-5.18, 2.79, 42.57], [-5.18, 5.75, 42.57], [-5.18, 5.75, 39.56], [-5.18, 2.79, 39.56], [-5.18, 2.77, 36.56], [-5.22, 5.73, 36.57], [-5.11, 5.68, 33.58], [-5.15, 2.7, 33.69], [-11.37, 2.79, 48.52], [-8.28, 2.79, 48.57], [-11.37, 5.75, 45.59], [-11.37, 2.79, 45.57], [-11.38, 2.79, 42.57], [-11.38, 5.75, 42.57], [-11.38, 5.75, 39.56], [-11.38, 2.79, 39.56], [-11.38, 2.77, 36.56], [-11.34, 5.73, 36.57], [-11.44, 5.68, 33.58], [-11.4, 2.7, 33.69]], "relaxed_positions_A": [[-6.2, 2.57, 8.2], [-8.26, 1.47, 7.43], [-8.26, 0.03, 9.66], [-6.19, 4.35, 9.86], [-6.19, 2.94, 11.9], [-8.26, 1.56, 11.83], [-8.26, 0.0, 13.94], [-6.19, 4.33, 13.94], [-6.19, 2.96, 16.0], [-8.26, 1.6, 16.0], [-8.26, 0.0, 18.06], [-6.19, 4.33, 18.06], [-6.19, 2.96, 20.13], [-8.26, 1.6, 20.13], [-8.26, 0.0, 22.19], [-6.19, 4.33, 22.19], [-6.19, 2.96, 24.26], [-8.26, 1.6, 24.26], [-8.26, 0.06, 26.4], [-6.23, 4.32, 26.32], [-6.24, 3.04, 28.43], [-8.26, 1.61, 28.56], [-8.26, 5.73, 30.52], [-6.19, 4.16, 30.61], [-2.07, 2.57, 8.2], [-4.13, 1.47, 7.43], [-4.13, 0.03, 9.66], [-2.07, 4.35, 9.86], [-2.06, 2.94, 11.9], [-4.13, 1.56, 11.83], [-4.13, 0.0, 13.94], [-2.06, 4.33, 13.94], [-2.06, 2.96, 16.0], [-4.13, 1.6, 16.0], [-4.13, 0.0, 18.06], [-2.06, 4.33, 18.06], [-2.06, 2.96, 20.13], [-4.13, 1.6, 20.13], [-4.13, 0.0, 22.19], [-2.06, 4.33, 22.19], [-2.06, 2.96, 24.26], [-4.13, 1.6, 24.26], [-4.15, 5.91, 26.3], [-2.07, 4.33, 26.29], [-2.07, 2.92, 28.33], [-4.17, 1.62, 28.36], [-4.11, 5.54, 29.95], [-2.07, 4.07, 30.47], [-10.33, 2.57, 8.2], [-0.0, 1.47, 7.43], [-12.39, 0.03, 9.66], [-10.32, 4.35, 9.86], [-10.32, 2.94, 11.9], [-12.38, 1.56, 11.83], [0.0, 0.0, 13.94], [-10.32, 4.33, 13.94], [-10.32, 2.96, 16.0], [0.0, 1.6, 16.0], [0.0, 0.0, 18.06], [-10.32, 4.33, 18.06], [-10.32, 2.96, 20.13], [0.0, 1.6, 20.13], [0.0, 0.0, 22.19], [-10.32, 4.33, 22.19], [-10.32, 2.96, 24.26], [0.0, 1.6, 24.26], [-12.36, 5.91, 26.29], [-10.29, 4.32, 26.32], [-10.28, 3.03, 28.43], [-12.35, 1.62, 28.36], [-0.03, 5.54, 29.95], [-10.33, 4.16, 30.6], [-2.08, 5.78, 48.54], [-11.37, 5.78, 48.58], [-2.08, 2.82, 45.6], [-2.08, 5.78, 45.59], [-2.08, 5.78, 42.59], [-2.08, 2.81, 42.59], [-2.08, 2.81, 39.57], [-2.08, 5.78, 39.57], [-2.08, 5.78, 36.57], [-2.08, 2.82, 36.6], [-2.08, 2.82, 33.58], [-2.08, 5.81, 33.61], [-8.27, 5.78, 48.54], [-5.18, 5.78, 48.58], [-8.27, 2.82, 45.6], [-8.28, 5.78, 45.59], [-8.28, 5.78, 42.59], [-8.28, 2.81, 42.59], [-8.28, 2.81, 39.57], [-8.28, 5.78, 39.57], [-8.28, 5.81, 36.56], [-8.28, 2.85, 36.49], [-8.28, 2.91, 33.45], [-8.27, 5.92, 33.26], [-5.18, 2.81, 48.54], [-2.08, 2.82, 48.58], [-5.17, 5.78, 45.6], [-5.18, 2.82, 45.59], [-5.18, 2.81, 42.59], [-5.18, 5.78, 42.59], [-5.18, 5.78, 39.57], [-5.18, 2.81, 39.57], [-5.17, 2.8, 36.58], [-5.22, 5.76, 36.58], [-5.12, 5.74, 33.62], [-5.16, 2.75, 33.69], [-11.37, 2.81, 48.54], [-8.27, 2.82, 48.58], [-11.37, 5.78, 45.6], [-11.37, 2.82, 45.59], [-11.37, 2.81, 42.59], [-11.37, 5.78, 42.59], [-11.37, 5.78, 39.57], [-11.37, 2.81, 39.57], [-11.38, 2.8, 36.58], [-11.33, 5.76, 36.58], [-11.43, 5.74, 33.62], [-11.4, 2.75, 33.69]], "largest_force_eV_per_A": 0.033}, "run_times": ["structure search with the learned potential PET-MAD and D3 (120 atoms): 273 s on 16 vCPUs (AMD EPYC).", "r²SCAN+rVV10 potentials and edges of a bulk crystal in our DFT code, 2 runs (2 to 4 atoms): 4 to 6 s each on 16 vCPUs (AMD EPYC).", "HSE06 band edges of a bulk crystal in our DFT code, 2 runs (2 to 4 atoms): 4 to 7 s each on 16 vCPUs (AMD EPYC).", "r²SCAN+rVV10 relaxation of a slab in our DFT code, 5 runs (48 to 120 atoms): 40 to 830 s each on 16 vCPUs (AMD EPYC, Intel Xeon).", "r²SCAN+rVV10 single point of a slab in our DFT code, 5 runs (48 to 120 atoms): 40 to 168 s each on 16 vCPUs (AMD EPYC, Intel Xeon)."]}